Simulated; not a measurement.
{"formula": "La5RuTe2", "space_group": "Pbam", "property": "orbital make-up of the electronic states", "method": {"name": "r²SCAN+rVV10, with Löwdin's projections of the states", "program": "our DFT code", "known_error": "In our tests on 61 crystals, our DFT code and VASP agreed within 0.05 eV on a centre and 1 point on a share nine times in ten, but another choice of orbitals often changes a share by 10 to 60% of itself, and typically moves a centre by 0.1 eV, or by 0.3 for an early metal's d and 0.7 for a metal's p."}, "notes": ["Our DFT code projects the states on free atoms' orbitals, made orthogonal by Löwdin's method, and our own script averages over energy, so counts and shares are approximate.", "A shell's centre is the mean energy of the middle 80% of its filled states, over all its element's atoms, and its marks are the means around their 10% and 90% points. Its count includes its share of the bonds, so a formally empty shell has one too.", "Energies are from the Fermi level, and states are counted down to −12 eV, or −17 for La 5d, Te 5s and Te 5p. A shell may have gaps between its marks, so its centre is a mean and needn't be a level. Weight in a distant band can pull a mark far out, and the centre too.", "Densities of states are of both spins, and are converged to about 5%, except beside narrow peaks and in dips. Those at the Fermi level are averaged over about 0.1 eV, so beside a steep edge they take in its tail.", "The rest of the states lies in shells that aren't named, such as most elements' outer s, or in no orbital, as between the atoms. Most metals' empty p shells aren't projected on, so their neighbours' counts and shares take in part of that weight.", "The d shell of La is wide enough to take in part of the neighbours' states, so its weight in the filled states and at the Fermi level can be too high.", "The f shell of La is empty in the free atom, so its count is mixed in from other states, and its weight in the filled states and at the Fermi level depends much on the projection.", "These states are calculated without spin–orbit coupling, which would split Te 5p."], "structure": {"cell": {"a": 8.271, "b": 12.759, "c": 4.646}, "sites": [["La", "2a", 0, 0, 0], ["La", "4g", 0.1214, 0.307, 0], ["La", "4h", 0.2014, 0.559, 0.5], ["Ru", "2c", 0, 0.5, 0], ["Te", "4h", 0.0895, 0.8232, 0.5]], "relaxed_in": "r²SCAN+rVV10", "starting_structure": "a guess, made by putting other elements into another crystal's structure, and relaxing or resizing it with learned potentials"}, "values": {"filled_shells": {"La 5d": {"electrons_per_atom": 2.3, "centre_eV": -1.9, "lower_mark_eV": -5.3, "upper_mark_eV": -0.2}, "La 4f": {"electrons_per_atom": 0.2, "centre_eV": -1.71, "lower_mark_eV": -3.9, "upper_mark_eV": -0.2}, "Ru 4d": {"electrons_per_atom": 7.2, "centre_eV": -2.31, "lower_mark_eV": -2.8, "upper_mark_eV": -1.6}, "Te 5s": {"electrons_per_atom": 1.6, "centre_eV": -12.3, "lower_mark_eV": -12.5, "upper_mark_eV": -12.2}, "Te 5p": {"electrons_per_atom": 4.3, "centre_eV": -4.14, "lower_mark_eV": -4.8, "upper_mark_eV": -3.4}}, "states_at_the_fermi_level_per_eV_per_atom": 0.66, "mean_states_per_eV_per_atom_in_ranges_from_the_fermi_level": {"−1.5 to 0 eV": 0.61, "−0.3 to 0 eV": 0.82, "0 to 0.3 eV": 0.84, "0 to 1.5 eV": 1.18}, "shares_at_the_fermi_level_percent": {"La 5d": 72, "La 4f": 9, "Ru 4d": 5, "Te 5p": 2, "the rest": 12}, "states_at_the_fermi_level_per_eV_per_atom_of_its_element": {"La 5d": 0.75, "La 4f": 0.092, "Ru 4d": 0.24, "Te 5s": 0.005, "Te 5p": 0.065}}, "ground_state": {"method": "r²SCAN+rVV10", "program": "our DFT code", "energy_above_hull_meV_per_atom": 0, "magnetic_order": "none"}, "notes_on_the_results": {"notes": ["Within 1.5 eV of the Fermi level the density of states, per eV and atom and averaged over about 0.1 eV, is highest (2.34) at the upper end of that range. Within 1.5 eV of the Fermi level it is lowest (0.18) at −1.15 eV."]}, "run_times": {"this_property": ["Our DFT code, r²SCAN+rVV10 single point with density of states (16 atoms, 120 k-points, 672-point k-mesh for the density of states): 90 s on 16 vCPUs (AMD EPYC)."]}}